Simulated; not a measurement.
{"material": "Fm-3m SrS(100) on Fm-3m MgO(100)", "family": "junctions of semiconductors and insulators", "design": {"substrate": "MgO", "film": "SrS", "fit": 1}, "method": "One abrupt interface between two stoichiometric slabs in vacuum, at 0 K, with the film strained to the substrate. Indices are on the axes of each space group's standard setting. Each crystal was relaxed beforehand in r²SCAN+rVV10 in VASP. The learned potential PET-MAD ranked its faces and endings, and with D3 chose the arrangement, and but for magnetic metals and some other magnets set the film's thinning and inner displacements and each slab's far face, which DFT holds as they are. r²SCAN+rVV10 in our DFT code (PAW, 480 eV, dipole correction) relaxed up to 6 Å on each side of the interface, and the same atoms of each slab alone, for up to three pairs of endings. The values are those of the pair with the highest work of separation less the cost of its two cuts, which is the potential's less what the bare slabs gain in DFT. Band edges are those of the unstrained bulk crystals in HSE06, plus any spin–orbit shift from r²SCAN in VASP, lined up by the atoms' potentials in each slab's middle, and followed to the interface along any field there.", "check_against_measurements": {"summary": "The valence offsets were compared with published measurements on 103 pairs, whatever face was measured, and the conduction offsets on 40, many of them derived from measured gaps. They were 0.91 and 0.93 eV off (root mean square). Half of the valence offsets were within 0.38 eV, but 19 missed by over 1 eV, and the worst by 3.9 eV. Sorted afterwards, those with a face that is said to be made neutral by a partly filled plane, or with a warning of a field, did no better than predicting no change, and those with a gap of over 6 eV were about 1.2 eV off. The work and the dipole are unchecked. About a fifth of the library was added after this comparison: most of its magnets, ordered alloys and semimetals, every crystal of over 24 atoms, and those with Pr, Nd or a noble gas.", "properties": {"valence offset": {"bar": "missed, with a mean error in a change of 0.92 eV, against a bar of 0.35 and 1.76 for predicting no change", "least_change_taken_as_resolved": "0.95 eV"}, "conduction offset": {"bar": "missed, with a mean error in a change of 0.70 eV, against a bar of 0.35 and 1.42 for predicting no change", "least_change_taken_as_resolved": "0.95 eV"}}}, "known_limit": "Our DFT code often warns that a k-mesh, which is shifted off Γ, lacks the crystal's symmetry. For 107 bulk crystals with that warning, the HSE06 gaps were within 0.1 eV of VASP's. Its effect on the slabs is untested.", "warnings": ["Nothing tests how far the two crystals would react in time, or whether this interface could be grown. Other faces, endings or oxygen contents can give very different values."], "substrate": {"formula": "MgO", "space_group": "Fm-3m", "lattice_lengths_A": [4.185, 4.185, 4.185], "face": "(100)", "cells_in_the_ending": 1, "outer_planes_before_relaxing": "MgO, MgO at 2.1 Å", "on_the_relaxed_bare_face": "each element's outermost atom lies at a depth of 0.0 Å for O and 0.0 Å for Mg", "hse06_gap_eV": 6.69, "r2scan_rvv10_gap_without_spin_orbit_coupling_eV": 5.78, "spin_orbit_coupling_included": false, "bare_ionisation_energy_eV": 6.32, "bare_electron_affinity_eV": -0.37}, "film": {"formula": "SrS", "space_group": "Fm-3m", "lattice_lengths_A": [6.025, 6.025, 6.025], "face": "(100)", "cells_in_the_ending": 1, "outer_planes_before_relaxing": "SrS, SrS at 3.0 Å", "on_the_relaxed_bare_face": "each element's outermost atom lies at a depth of 0.0 Å for S and 0.0 Å for Sr", "note": "The lattice lengths are the unstrained crystal's, and the bare levels the strained film's.", "hse06_gap_eV": 3.42, "r2scan_rvv10_gap_without_spin_orbit_coupling_eV": 2.86, "spin_orbit_coupling_included": true, "bare_ionisation_energy_eV": 5.04, "bare_electron_affinity_eV": 1.63}, "fit": "1 cell of SrS(100) on 2 of MgO(100), with [01-1] along [001], in 17.5 Å² and 48 atoms; the film is strained by −1.8% and −1.8% in the plane and +0.8% along its normal", "values": {"valence_offset_eV": 0.89, "conduction_offset_eV": -2.38, "work_of_separation_J_per_m2": 0.4, "shortest_distance_across_A": 2.92, "interface_dipole_eV": -0.38, "alignment": "straddling (type I), with the lower conduction edge in SrS and the higher valence edge in SrS"}, "standard_errors": {}, "definitions": {"valence_offset_eV": "The film's valence edge less the substrate's.", "conduction_offset_eV": "The film's conduction edge less the substrate's.", "work_of_separation_J_per_m2": "The energy to part the interface into two relaxed slabs, with the film still strained.", "shortest_distance_across_A": "The shortest distance between an atom of the substrate and one of the film.", "interface_dipole_eV": "How far joining raises the film's levels against the substrate's, from where a common vacuum level puts them."}, "search": ["the learned potential PET-MAD, with D3's dispersion, relaxed 32 placings, and has a work of separation of 0.52 J/m² for this one", "MgO ends, before relaxing and in one cell of its face, in MgO, MgO at 2.1 Å", "SrS ends, before relaxing and in one cell of its face, in SrS, SrS at 3.0 Å"], "other_endings": [], "bonding": "shortest distance across 2.92 Å (S–Mg, the film's atom first); contacts within 1.17 times their covalent radii and 0.7 Å of both atoms' shortest: Sr–Mg 5.7 per nm² at 3.25 Å", "structure": {"cell_A": [[2.959, 2.959, 0.0], [-2.959, 2.959, 0.0], [0.0, 0.0, 48.0]], "symbols": "Mg O Mg O Mg O Mg O Mg O Mg O Mg O Mg O Mg O Mg O Mg O Mg O Mg O Mg O Mg O Mg O Mg O Mg O Sr S Sr S Sr S Sr S Sr S Sr S", "substrate_atoms": 36, "positions_from_the_learned_potential_A": [[2.96, 2.96, 6.54], [1.48, 1.48, 6.52], [1.48, 1.48, 8.62], [2.96, 2.96, 8.64], [2.96, 2.96, 10.72], [1.48, 1.48, 10.74], [1.48, 1.48, 12.82], [0.0, 2.96, 12.82], [0.0, 0.0, 14.91], [1.48, 1.48, 14.91], [1.48, 1.48, 17.0], [-0.0, 2.96, 17.0], [0.0, 5.92, 19.11], [-1.48, 4.44, 19.08], [-1.48, 4.44, 21.2], [-2.96, 2.96, 21.18], [-2.96, 2.96, 23.5], [-1.48, 4.44, 23.32], [-0.0, 2.96, 6.54], [1.48, 4.44, 6.52], [1.48, 4.44, 8.62], [-0.0, 2.96, 8.64], [-0.0, 2.96, 10.72], [1.48, 4.44, 10.74], [-1.48, 1.48, 12.82], [-2.96, 2.96, 12.82], [-0.0, 2.96, 14.91], [-1.48, 1.48, 14.91], [1.48, 4.44, 17.0], [2.96, 2.96, 17.0], [0.0, 2.96, 19.1], [-1.48, 1.48, 19.08], [-1.48, 1.48, 21.2], [0.0, 2.96, 21.16], [0.01, 2.96, 23.16], [-1.48, 1.48, 23.32], [2.94, 2.96, 41.44], [-0.02, 2.96, 41.48], [-0.02, 2.96, 38.48], [2.94, 2.96, 38.46], [2.94, 2.96, 35.44], [-0.02, 2.96, 35.44], [-0.02, 2.96, 32.4], [2.94, 2.96, 32.4], [2.94, 2.96, 29.38], [-0.02, 2.96, 29.37], [-0.02, 2.96, 26.45], [2.94, 2.96, 26.35]], "relaxed_positions_A": [[2.96, 2.96, 6.54], [1.48, 1.48, 6.52], [1.48, 1.48, 8.62], [2.96, 2.96, 8.64], [2.96, 2.96, 10.72], [1.48, 1.48, 10.74], [1.48, 1.48, 12.82], [0.0, 2.96, 12.82], [0.0, 0.0, 14.91], [1.48, 1.48, 14.91], [1.48, 1.48, 17.0], [0.0, 2.96, 17.0], [-0.0, 5.92, 19.11], [-1.48, 4.44, 19.1], [-1.48, 4.44, 21.21], [-2.96, 2.96, 21.22], [-2.96, 2.96, 23.48], [-1.48, 4.44, 23.35], [-0.0, 2.96, 6.54], [1.48, 4.44, 6.52], [1.48, 4.44, 8.62], [-0.0, 2.96, 8.64], [-0.0, 2.96, 10.72], [1.48, 4.44, 10.74], [-1.48, 1.48, 12.82], [-2.96, 2.96, 12.82], [0.0, 2.96, 14.91], [-1.48, 1.48, 14.91], [1.48, 4.44, 17.0], [2.96, 2.96, 17.0], [0.0, 2.96, 19.09], [-1.48, 1.48, 19.1], [-1.48, 1.48, 21.21], [0.0, 2.96, 21.18], [0.0, 2.96, 23.17], [-1.48, 1.48, 23.35], [2.94, 2.96, 41.46], [-0.02, 2.96, 41.5], [-0.02, 2.96, 38.5], [2.94, 2.96, 38.48], [2.94, 2.96, 35.46], [-0.02, 2.96, 35.46], [-0.02, 2.96, 32.42], [2.94, 2.96, 32.42], [2.94, 2.96, 29.39], [-0.02, 2.96, 29.4], [-0.02, 2.96, 26.42], [2.94, 2.96, 26.4]], "largest_force_eV_per_A": 0.016}, "run_times": ["structure search with the learned potential PET-MAD and D3 (48 atoms): 77 s on 16 vCPUs (AMD EPYC).", "r²SCAN+rVV10 potentials and edges of a bulk crystal in our DFT code, 2 runs (2 atoms): 4 to 6 s each on 16 vCPUs (AMD EPYC, Intel Xeon).", "HSE06 band edges of a bulk crystal in our DFT code, 2 runs (2 atoms): 4 s each on 16 vCPUs (AMD EPYC).", "r²SCAN+rVV10 relaxation of a slab in our DFT code, 3 runs (12 to 48 atoms): 13 to 74 s each on 16 vCPUs (AMD EPYC).", "r²SCAN+rVV10 single point of a slab in our DFT code, 3 runs (12 to 48 atoms): 6 to 38 s each on 16 vCPUs (AMD EPYC, Intel Xeon)."]}